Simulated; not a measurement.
{"formula": "Ag2HgSiS4", "space_group": "Pmn2_1", "property": "elastic stiffness", "method": {"name": "r²SCAN, from the stresses under strains of about 1% with the atoms relaxed, at 0 K", "program": "dft", "known_error": "In our tests of r²SCAN on semiconductors and insulators without moments, the bulk modulus was typically 6% from the measured one (167 crystals), and the shear modulus 4%, mostly too high (57)."}, "notes": ["The constants are the independent ones, in Voigt's notation, with x along a and y in the plane of a and b.", "The first three moduli are a polycrystal's, as Hill's means of Reuss's and Voigt's bounds, and they give the sound speeds and the Debye temperature. The hydrostatic bulk modulus is a single crystal's, in the limit of zero pressure. The minimum conductivity is Cahill's estimate of what vibrations alone would carry in the same solid fully disordered, at high temperature, and isn't the crystal's.", "An elastically stable crystal can still have unstable vibrations.", "The values leave out spin–orbit coupling.", "The remaining notes are on the crystal's structure and ground state.", "r²SCAN puts Cu's and Ag's filled d levels too high, so such a compound's gap is typically 0.6 to 1.1 eV too narrow, and can close."], "values": {"bulk_modulus_GPa": 60.5, "shear_modulus_GPa": 15.7, "young_modulus_GPa": 43.2, "poisson_ratio": 0.38, "elastically_stable": true, "elastic_constants_GPa": {"C11": 76.3, "C12": 48.8, "C13": 41.2, "C22": 81.4, "C23": 53.8, "C33": 105, "C44": 12.9, "C55": 14.8, "C66": 13.5}, "density_g_per_cm3": 5.31, "hydrostatic_bulk_modulus_GPa": 59.8, "bulk_modulus_bounds_GPa": [59.8, 61.1], "shear_modulus_bounds_GPa": [15.2, 16.2], "universal_anisotropy_index": 0.36, "bulk_over_shear_modulus": 3.86, "young_moduli_along_x_y_z_GPa": [45.9, 41.1, 67.7], "linear_compressibilities_along_x_y_z_per_TPa": [7.78, 5.06, 3.88], "longitudinal_sound_speed_km_per_s": 3.91, "transverse_sound_speed_km_per_s": 1.72, "mean_sound_speed_km_per_s": 1.94, "debye_temperature_K": 205, "minimum_lattice_thermal_conductivity_W_per_m_K": 0.51}, "structure": {"cell": {"a": 7.665, "b": 7.04, "c": 6.636}, "sites": [["Ag", "4b", 0.2412, 0.1707, 0], ["Hg", "2a", 0, 0.3673, 0.4858], ["Si", "2a", 0, 0.6756, 0.9825], ["S", "2a", 0, 0.3913, 0.8726], ["S", "2a", 0, 0.6852, 0.3037], ["S", "4b", 0.2252, 0.827, 0.8778]], "relaxed_in": "r²SCAN", "starting_structure": "a guess, made by putting other elements into another crystal's structure, and relaxing or resizing it with learned potentials"}, "ground_state": {"method": "r²SCAN", "program": "dft", "energy_above_hull_meV_per_atom": 0, "magnetic_order": "none"}, "run_times": {"this_property": ["r²SCAN relaxation in a fixed cell for the elastic constants, 7 runs (16 atoms, 150 k-points): from 23 s (2 steps) to 89 s (5 steps) on 16 vCPUs (AMD EPYC), summing to 6.9 min."]}}